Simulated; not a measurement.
{"formula": "AgV2F12", "space_group": "P-1", "property": "orbital make-up of the electronic states", "method": {"name": "r²SCAN+rVV10, with Löwdin's projections of the states", "program": "our DFT code", "known_error": "In our tests on 61 crystals, our DFT code and VASP agreed within 0.05 eV on a centre and 1 point on a share nine times in ten, but another choice of orbitals often changes a share by 10 to 60% of itself, and typically moves a centre by 0.1 eV, or by 0.3 for an early metal's d and 0.7 for a metal's p."}, "notes": ["Our DFT code projects the states on free atoms' orbitals, made orthogonal by Löwdin's method, and our own script averages over energy, so counts and shares are approximate.", "A shell's centre is the mean energy of the middle 80% of its filled states, over all its element's atoms, and its marks are the means around their 10% and 90% points. Its count includes its share of the bonds, so a formally empty shell has one too.", "What a shell has below the lowest energy that is counted, as in the 2s bands of N, O and F, is left out, so its count can be short.", "Energies are from the valence-band top, and states are counted down to −12 eV. A shell may have gaps between its marks, so its centre is a mean and needn't be a level. Weight in a distant band can pull a mark far out, and the centre too.", "The shares of the highest filled and the lowest empty state are means over any states that are degenerate with them. Those within 0.3 eV can differ, since a flatter band nearby can outweigh that state.", "The rest of the states lies in shells that aren't named, such as most elements' outer s, or in no orbital, as between the atoms. Most metals' empty p shells aren't projected on, so their neighbours' counts and shares take in part of that weight.", "The remaining notes are on the crystal's structure and ground state.", "Without a U, the gap in r²SCAN+rVV10 of a compound with moments on an open d shell can be several times too narrow.", "r²SCAN+rVV10 can choose the wrong magnetic order, or give one to a crystal that really has none."], "caution": "The crystal's structure or ground state is in some doubt; see the notes after the results.", "values": {"filled_shells": {"Ag 4d": {"electrons_per_atom": 9.2, "centre_eV": -1.97, "lower_mark_eV": -4.7, "upper_mark_eV": -0.3}, "V 3d": {"electrons_per_atom": 2.6, "centre_eV": -4.76, "lower_mark_eV": -5.5, "upper_mark_eV": -3.5}, "F 2p": {"electrons_per_atom": 5.4, "centre_eV": -3.14, "lower_mark_eV": -5.1, "upper_mark_eV": -1.6}}, "shares_within_0.3_eV_of_the_valence_band_top_percent": {"Ag 4d": 54, "F 2p": 42, "V 3d": 2, "the rest": 3}, "shares_within_0.3_eV_of_the_conduction_band_bottom_percent": {"Ag 4d": 54, "F 2p": 33, "V 3d": 10, "the rest": 3}, "shares_of_the_highest_filled_state_percent": {"F 2p": 53, "Ag 4d": 43, "V 3d": 1, "the rest": 2}, "shares_of_the_lowest_empty_state_percent": {"Ag 4d": 54, "F 2p": 32, "V 3d": 11, "the rest": 3}, "other_spins_edge_below_the_valence_band_top_eV": 0.06, "other_spins_edge_above_the_conduction_band_bottom_eV": 0.91, "top_and_bottom_have_opposite_spins": true}, "structure": {"cell": {"a": 4.873, "b": 5.241, "c": 8.583, "alpha": 75.7, "beta": 87.54, "gamma": 64.85}, "sites": [["Ag", "1a", 0, 0, 0], ["V", "2i", 0.2379, 0.5244, 0.7252], ["F", "2i", 0.1464, 0.2603, 0.2699], ["F", "2i", 0.1914, 0.2914, 0.6307], ["F", "2i", 0.213, 0.2792, 0.9258], ["F", "2i", 0.2841, 0.7528, 0.5564], ["F", "2i", 0.2956, 0.7362, 0.8612], ["F", "2i", 0.3637, 0.6854, 0.2349]], "relaxed_in": "r²SCAN+rVV10", "starting_structure": "a guess, made by putting other elements into another crystal's structure, and relaxing or resizing it with learned potentials"}, "ground_state": {"method": "r²SCAN+rVV10", "program": "our DFT code", "energy_above_hull_meV_per_atom": 0, "magnetic_order": "ferromagnetic", "kind_of_order_is_decided_in_this_method": false}, "notes_on_the_results": {"notes": ["The remaining notes are on the crystal's structure and ground state.", "The magnetic order is undecided, since the lowest states are too close to rank with confidence."]}, "run_times": {"this_property": ["Our DFT code, r²SCAN+rVV10 single point with density of states (15 atoms, 108 k-points, 1,092-point k-mesh for the density of states, spin-polarised): 91 s on 16 vCPUs (AMD EPYC)."]}}